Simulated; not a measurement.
{"series": "Cl at the Σ5 (210)[001] symmetric tilt boundary of bcc metals", "what_changes": "the host", "about": "These values are gathered from the members' own records, and the series may have further members that aren't given here. A pair of members is compared in the methods that have both. The methods disagree on it if two put it in opposite orders, each by more than any stated margin, and it's otherwise too close to tell if one is within that margin. Signs are counted likewise. A percentage is null where the mean size is within the margin. Agreement between methods doesn't show that they're right.", "quantities": [{"quantity": "segregation energy, in eV: the guest's lowest form at the boundary less its lowest in the bulk, so negative where it's bound", "methods_and_checks": ["r²SCAN relaxations, from a learned potential's search, with the other methods as single points on those structures, scaled to their own lattices. They're at 0 K, with one guest in a small periodic cell. In our tests on 14 cases in metals, twice the area moved the lowest segregation energy by 0.04 eV on average (6% of the mean size, and at most 0.20 eV), and the change in the work of separation by 0.05 eV on average (5% of the mean size, and at most 0.39 eV). Harder searches on other potentials found a form over 0.05 eV lower, in the bulk or at the boundary, in none of 40 random cases, and on the faces in 1 of 40. This sort missed its lab check, of segregation energies in metals. Differences between guests' enthalpies in one metal were off by 0.43 eV, or 139% of their measured size. The median of three of our higher-energy boundaries stood for a polycrystal. Ours is the lowest site's energy at 0 K, while a measurement is made hot, and averages over many sites."], "members": [{"member": "Mo", "r²SCAN": -2.71, "PBEsol": -2.35, "RPBE": -2.34}, {"member": "W", "r²SCAN": -3.38, "PBEsol": -2.93, "RPBE": -2.92}], "agreement": {"margin": 0.05, "all methods": {"on_each_member's_sign": {"agree": 2, "disagree": 0}, "on_each_pair's_order": {"agree": 1, "disagree": 0}}, "PBEsol against r²SCAN": {"on_each_member's_sign": {"agree": 2, "disagree": 0}, "on_each_pair's_order": {"agree": 1, "disagree": 0}, "mean_difference": 0.405, "mean_absolute_difference_as_percent_of_the_mean_size": 13.3, "mean_absolute_difference_in_changes_between_members_as_percent_of_their_mean_size": 13.4}, "RPBE against r²SCAN": {"on_each_member's_sign": {"agree": 2, "disagree": 0}, "on_each_pair's_order": {"agree": 1, "disagree": 0}, "mean_difference": 0.415, "mean_absolute_difference_as_percent_of_the_mean_size": 13.6, "mean_absolute_difference_in_changes_between_members_as_percent_of_their_mean_size": 13.4}}}, {"quantity": "change in the ideal work of separation, in eV for each guest, when the boundary is parted into two free faces, with the guest in its lowest form on or just under either face", "methods_and_checks": ["r²SCAN relaxations, from a learned potential's search, with the other methods as single points on those structures, scaled to their own lattices. They're at 0 K, with one guest in a small periodic cell. In our tests on 14 cases in metals, twice the area moved the lowest segregation energy by 0.04 eV on average (6% of the mean size, and at most 0.20 eV), and the change in the work of separation by 0.05 eV on average (5% of the mean size, and at most 0.39 eV). Harder searches on other potentials found a form over 0.05 eV lower, in the bulk or at the boundary, in none of 40 random cases, and on the faces in 1 of 40. This sort passed its lab check, of the sign of a guest's effect on cohesion in metals. Most of those measurements are loose, and the size of the change is unchecked."], "members": [{"member": "Mo", "r²SCAN": -4.12, "PBEsol": -3.81, "RPBE": -4.1}, {"member": "W", "note": "Relaxed again without the guest, the host of the form that the cut leaves ends in another form, 0.19 eV below the clean parted cell in r²SCAN. The guest's energies there count from that host. If it takes that form only once the guest has gone, they're too high by as much.", "r²SCAN": -4.69, "PBEsol": -4.28, "RPBE": -4.68}], "agreement": {"margin": 0.05, "all methods": {"on_each_member's_sign": {"agree": 2, "disagree": 0}, "on_each_pair's_order": {"agree": 1, "disagree": 0}}, "PBEsol against r²SCAN": {"on_each_member's_sign": {"agree": 2, "disagree": 0}, "on_each_pair's_order": {"agree": 1, "disagree": 0}, "mean_difference": 0.36, "mean_absolute_difference_as_percent_of_the_mean_size": 8.2, "mean_absolute_difference_in_changes_between_members_as_percent_of_their_mean_size": 17.5}, "RPBE against r²SCAN": {"on_each_member's_sign": {"agree": 2, "disagree": 0}, "on_each_pair's_order": {"agree": 1, "disagree": 0}, "mean_difference": 0.015, "mean_absolute_difference_as_percent_of_the_mean_size": 0.3, "mean_absolute_difference_in_changes_between_members_as_percent_of_their_mean_size": 1.8}}}]}